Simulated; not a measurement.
{"reaction": "RuCp2 + Si(NH2)4 → Ru(NHSi(NH2)3)Cp + CpH", "site": "Si(NH2)4 stands for an amino group. The surface is silicon nitride.", "what": "Exchange. It breaks Ru–C and H–N, and makes Ru–N and H–C.", "abbreviations": {"CpH": "cyclopentadiene, C5H6", "Cp": "cyclopentadienyl, C5H5"}, "about": "In area-selective deposition, unwanted growth often starts at a few sites or flaws of the surface that should stay bare. This is one first reaction at such a site, of a precursor, a fragment of one, an inhibitor, a co-reactant or a by-product. The second reactant is a small molecule that stands for one site of a surface, and its other groups only cap the bonds that would go on into the solid. It's free in the gas, so it lacks the solid's stiffness, crowding and neighbouring sites, and a cap that bends round and binds can set a value or a trend. Each molecule is taken as a monomer, though some dimerise, as many of Al's do. The entropies and rates are those of two free molecules, so they don't give a chance of sticking to a surface. The reaction was listed by rule, so the same pair may react faster in another way, and its molecules may never have been made. A complex may be held by a cap, and needn't be the lowest. Formulas show which atoms were joined at the start, and no multiple bonds.", "method": {"program": "PySCF 2.15.1, in Gaussian basis sets with density fitting. Elements beyond Kr have scalar-relativistic core potentials, and lighter ones no relativity.", "search": "The learned potential OrbMol-v2 searched each molecule's shapes, conformers and spins. It sought the path from random guesses with the bonds half made, and by drawing the free molecules together, and followed each saddle down on both sides. Isomers of one complex are taken to interconvert freely.", "structures": "The lowest few forms of each molecule and the lowest path's saddles were relaxed in ωB97X-D3(BJ), in def2-TZVP with def2-SVP on C and H. So were that path's intermediates, and the reactants' complex and the deepest one where the potential binds them by over 34 kJ/mol, in one whole spin. That functional also gave the harmonic vibrations (by finite differences), the dipoles, the Mayer bond orders and the Hirshfeld charges, whose free atoms are spherical, spin-restricted Hartree–Fock ones.", "energies": "Single points on those structures in def2-TZVPD, with no counterpoise correction. ωB97M-V is the main method, and each molecule has the spin that is lowest in it. Open shells are unrestricted, and so is a singlet saddle, pair's complex or molecule with a partly filled d shell, where ωB97X-D3(BJ) finds that lower. Those states were tested for stability only in that functional, from which the others start. The d⁰ molecules of Cr, Ru and Os were tested too, unless a doubt says otherwise, but are taken as open shells only where all four functionals prefer that by 8 kJ/mol or more, since exact exchange favours it. Other singlet molecules are restricted and untested. r²SCAN has no exact exchange, and usually puts barriers too low. Spin–orbit coupling is left out, but for the levels of free O, OH and halogen atoms, which are from separate first-order PBE0 runs in our DFT code.", "thermal_terms": "Ideal gases at 1 bar, of rigid rotors with unscaled harmonic vibrations, each in one conformer. The entropy of modes under about 100 cm⁻¹ is damped by Grimme's formula. All the methods share these terms.", "rates": "Transition-state theory from the free reactants over each saddle, with Eckart's tunnelling. That is in series with their meeting, as hard spheres 5 Å across, and with the products' parting, by detailed balance with such a meeting (or for a single product, with its falling apart at kT/h). They're forward rates, in the limit of high pressure, with any complex in a steady state. An error of 10 kJ/mol changes one eightfold at 300 °C. The shared entropies' error can be tenfold too, and isn't in the spread."}, "known_errors": ["Against measurements on small molecules, ωB97M-V missed three of our five marks. Its reaction enthalpies are off by 7 kJ/mol on average (8%) in 27 cases with no transition metal, which passed, and by 20 (24%) in 14 with one, which missed. Its 16 rates of abstraction are off threefold on average, which passed. Its 12 other rates are off twentyfold, and their changes between like cases by 106%, which missed. The worst are its only two of transition metals: Ti(NMe2)4 with NH3 is ten million times too slow, for no known reason, and Fe(CO)4 with H2, which changes spin, 20,000 times too fast. Its 20 activation energies are off by 7 kJ/mol (42%), which missed. In that order CCSD(T), which lacks that Ti case, is off by 6%, 16%, elevenfold, eightfold and 21%. Four more cases have no calculated rate. Nearly all the rates are of silanes and germanes, and none is of Mo, W, Ru, Rh or Ir, nor of an exchange between centres, a silylation, an addition to an oxo or a transfer of O.", "In 47 random cases with a rate, most of them small, a separate search from other random starts gave one over ten times higher in 1 (2%), by 300,000 times, and over ten times lower in 2.", "DFT refines only the potential's lowest saddle for a stage, unless that fails. ", "No site's model was checked against a measurement on a surface. So a small difference between two sites may be chance."], "molecules": {"RuCp2": {"spin": "singlet", "reacting_bonds": ["Ru–C 2.17 Å, order 0.49; summed over that group's 5 donor atoms, 2.44"], "charges_e": ["Ru +0.30"], "dipole_D": 0.0, "symmetry_number": 10}, "Si(NH2)4": {"spin": "singlet", "reacting_bonds": ["H–N 1.01 Å, order 0.95"], "dipole_D": 0.01, "symmetry_number": 4}, "Ru(NHSi(NH2)3)Cp": {"spin": "singlet", "reacting_bonds": ["Ru–N 1.97 Å, order 0.68"], "charges_e": ["Ru +0.30"], "dipole_D": 2.28, "symmetry_number": 1}, "CpH": {"spin": "singlet", "reacting_bonds": ["H–C 1.11 Å, order 0.92"], "dipole_D": 0.49, "symmetry_number": 2}}, "reaction_enthalpy_at_298_K_kJ_mol": {"ωB97M-V": 204.9, "PW6B95-D3(BJ)": 207.9, "PBE0-D3(BJ)": 203.9, "r²SCAN-D4": 197.2, "range": "10.7 kJ/mol, 5% of their mean size", "signs": "agree"}, "of_which_zero_point_kJ_mol": -3.2, "reaction_entropy_at_298_K_J_mol_K": 43.2, "ωB97M-V_reaction_free_energy_at_1_bar_kJ_mol": {"100 °C": 189.3, "200 °C": 186.0, "300 °C": 182.8, "400 °C": 179.9}, "paths": [{"whole_spin": "singlet", "tries": 200, "path": "The lowest found. A lower one may exist.", "stages": [{"saddle_between": "the reactants' complex and the products' complex, by descents on the potential, whose saddle is like this one", "imaginary_mode_cm-1": "1314i", "enthalpy_over_the_free_reactants_at_298_K_kJ_mol": {"ωB97M-V": 196.2, "PW6B95-D3(BJ)": 198.7, "PBE0-D3(BJ)": 177.4, "r²SCAN-D4": 166.7, "range": "32.0 kJ/mol, 17% of their mean size", "signs": "agree"}, "of_which_zero_point_kJ_mol": -8.6, "entropy_at_298_K_J_mol_K": -164.8, "parting": ["Ru–C 2.38 Å, order 0.44; summed over that group's 5 donor atoms, 0.91", "H–N 1.40 Å, order 0.29"], "forming": ["Ru–N 2.14 Å, order 0.49", "H–C 1.32 Å, order 0.60"], "other_bonds_between_the_two": ["Ru–N 2.18 Å, order 0.42"], "charge_on_the_first_reactants_atoms_e": -0.02, "structure_Å": "Ru 0.00 0.00 0.00; C 2.17 0.46 1.04; H 1.88 1.37 1.57; C 3.22 0.40 0.03; H 3.99 1.18 -0.04; C 3.55 -1.02 -0.08; H 4.33 -1.43 -0.73; C 2.67 -1.76 0.67; H 2.64 -2.85 0.74; C 1.76 -0.84 1.36; H 1.16 -1.14 2.22; C -2.15 -0.08 -0.05; H -2.74 -0.71 -0.71; C -1.72 1.25 -0.33; H -1.91 1.80 -1.25; C -0.98 1.74 0.80; H -0.55 2.73 0.91; C -0.96 0.69 1.77; H -0.46 0.74 2.74; C -1.69 -0.44 1.27; H -1.90 -1.37 1.80; N 0.36 -1.76 -1.24; H 1.18 -2.23 -0.89; H -0.40 -2.41 -1.34; Si 0.63 -0.66 -2.61; N 1.77 -1.14 -3.80; H 1.61 -1.91 -4.42; H 2.75 -0.97 -3.64; N 1.19 0.65 -1.66; H 1.02 1.59 -2.00; H 2.41 0.57 -0.99; N -0.87 -0.60 -3.43; H -1.70 -0.31 -2.94; H -0.88 -0.28 -4.39"}], "lowest_complexes_found": [{"what": "the products' complex", "enthalpy_over_the_free_reactants_at_298_K_kJ_mol": {"ωB97M-V": 158.6, "PW6B95-D3(BJ)": 165.8, "PBE0-D3(BJ)": 148.9, "r²SCAN-D4": 136.6, "range": "29.2 kJ/mol, 19% of their mean size", "signs": "agree"}, "entropy_at_298_K_J_mol_K": -162.0, "parting": ["Ru–C 2.14 Å, order 0.68; summed over that group's 5 donor atoms, 1.41", "H–N 2.37 Å, order 0.00"], "forming": ["Ru–N 2.10 Å, order 0.60", "H–C 1.10 Å, order 0.90"], "other_bonds_between_the_two": ["Ru–N 2.16 Å, order 0.48"], "charge_on_the_first_reactants_atoms_e": 0.14}]}], "rates": {"°C": [100, 200, 300, 400], "log10_rate_constant_cm3_per_molecule_and_s": {"ωB97M-V": [-42.6, -36.7, -32.8, -30.1], "PW6B95-D3(BJ)": [-42.9, -36.9, -33.0, -30.2], "PBE0-D3(BJ)": [-39.9, -34.6, -31.1, -28.6], "r²SCAN-D4": [-38.4, -33.4, -30.1, -27.8], "range": [4.5, 3.5, 2.9, 2.4]}, "ωB97M-V_log10_chance_per_collision": [-33.0, -27.2, -23.3, -20.6], "ωB97M-V_limited_at_300_°C_by": "a saddle", "ωB97M-V_tunnelling_factor_at_the_highest_saddle": [1.0, 1.0, 1.0, 1.0]}, "doubts": ["Some of these results are doubtful; see the notes after them."], "notes_on_the_results": {"doubts": ["In the product the new group has bent back and binds the metal again (Ru–N 2.21 Å, order 0.38), which lowers its enthalpy and entropy. A surface may not allow that, unless it's by a neighbouring group of the site itself.", "The highest saddle is also held by another of the model's groups (Ru–N 2.18 Å, order 0.42). Unless that is a neighbouring group of the site itself, a surface may not offer it, so the saddle may lie too low."]}, "run_times": ["search over shapes, conformers and spins, with the learned potential OrbMol-v2, 4 runs (11 to 23 atoms): 20 to 258 s each on 4 vCPUs (AMD EPYC).", "ωB97X-D3(BJ) relaxations and vibrations, and single points in four functionals, in PySCF, 2 runs (13 to 21 atoms): 249 to 1,878 s each on 8 vCPUs (AMD EPYC).", "ωB97X-D3(BJ) relaxations and vibrations, and single points in four functionals, in PySCF (23 atoms): 2,973 s on 16 vCPUs (Intel Xeon).", "ωB97X-D3(BJ) relaxations and vibrations, and single points in four functionals, in PySCF (11 atoms): 154 s on 4 vCPUs (AMD EPYC).", "search for a reaction's path, with the learned potential OrbMol-v2, 2 runs (34 atoms): 1,535 to 2,091 s each on 16 vCPUs (AMD EPYC, Intel Xeon).", "ωB97X-D3(BJ) saddle search and vibrations, and single points in four functionals, in PySCF (34 atoms): 4,007 s on 32 vCPUs (AMD EPYC).", "ωB97X-D3(BJ) relaxation of a complex, its vibrations, and single points in four functionals, in PySCF (34 atoms): 4,703 s on 32 vCPUs (AMD EPYC)."]}